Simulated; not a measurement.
{"material": "Fd-3m C(100) on P4/nmm LaOF(001)", "family": "junctions of semiconductors and insulators", "design": {"substrate": "LaOF", "film": "C", "fit": 1}, "method": "One abrupt interface between two stoichiometric slabs in vacuum, at 0 K, with the film strained to the substrate. Indices are on the axes of each space group's standard setting. Each crystal was relaxed beforehand in r²SCAN+rVV10 in VASP. The learned potential PET-MAD ranked its faces and endings, and with D3 chose the arrangement, and but for magnetic metals and some other magnets set the film's thinning and inner displacements and each slab's far face, which DFT holds as they are. r²SCAN+rVV10 in our DFT code (PAW, 480 eV, dipole correction) relaxed up to 6 Å on each side of the interface, and the same atoms of each slab alone, for up to three pairs of endings. The values are those of the pair with the highest work of separation less the cost of its two cuts, which is the potential's less what the bare slabs gain in DFT. A bare slab of diamond, Si, Ge or SiC is then run again, as a single point, from parallel and opposed spins on its atoms that lack a fourth neighbour. If that lowers it by over 0.02 J/m², the joined cell is run from the same start. The bare slab is also started with 2 µB on any atom that has only two neighbours, and relaxed from that. A cell that spin lowers by over 0.005 J/m², and leaves with a force of over 0.3 eV/Å, is relaxed again with it, and each cell's lowest state counts. That is done for the first pair of endings, and for any other that trails it by less than the first's bare slabs gain plus 0.15 J/m², and their ranking then counts each joined cell's gain too. Band edges are those of the unstrained bulk crystals in HSE06, plus any spin–orbit shift, lined up by the atoms' potentials in each slab's middle, and followed to the interface along any field there. The spin–orbit shifts of LaOF are from r²SCAN in VASP.", "check_against_measurements": {"summary": "The valence offsets were compared with published measurements on 103 pairs, whatever face was measured, and the conduction offsets on 40, many of them derived from measured gaps. They were 0.91 and 0.93 eV off (root mean square). Half of the valence offsets were within 0.38 eV, but 19 missed by over 1 eV, and the worst by 3.9 eV. Sorted afterwards, those with a face that is said to be made neutral by a partly filled plane, or with a warning of a field, did no better than predicting no change, and those with a gap of over 6 eV were about 1.2 eV off. The work and the dipole are unchecked. About a fifth of the library was added after this comparison: most of its magnets, ordered alloys and semimetals, every crystal of over 24 atoms, and those with Pr, Nd or a noble gas.", "properties": {"valence offset": {"bar": "missed, with a mean error in a change of 0.92 eV, against a bar of 0.35 and 1.76 for predicting no change", "least_change_taken_as_resolved": "0.95 eV"}, "conduction offset": {"bar": "missed, with a mean error in a change of 0.70 eV, against a bar of 0.35 and 1.42 for predicting no change", "least_change_taken_as_resolved": "0.95 eV"}}}, "known_limit": "Our DFT code often warns that a k-mesh, which is shifted off Γ, lacks the crystal's symmetry. For 107 bulk crystals with that warning, the HSE06 gaps were within 0.1 eV of VASP's. Its effect on the slabs is untested.", "warnings": ["Nothing tests how far the two crystals would react in time, or whether this interface could be grown. Other faces, endings or oxygen contents can give very different values."], "caution": "Some of these results are doubtful; see the notes after them.", "substrate": {"formula": "LaOF", "space_group": "P4/nmm", "lattice_lengths_A": [4.059, 4.059, 5.797], "face": "(001)", "cells_in_the_ending": 1, "outer_planes_before_relaxing": "F, La at 1.6 Å, O₂ at 2.9 Å (the cut goes through a plane of F₂, and leaves it partly filled, with F)", "on_the_relaxed_bare_face": "each element's outermost atom lies at a depth of 0.0 Å for F, 1.3 Å for La and 2.5 Å for O", "hse06_gap_eV": 6.38, "r2scan_rvv10_gap_without_spin_orbit_coupling_eV": 5.02, "spin_orbit_coupling_included": true, "bare_ionisation_energy_eV": 7.65, "bare_electron_affinity_eV": 1.28}, "film": {"formula": "C", "space_group": "Fd-3m", "lattice_lengths_A": [3.559, 3.559, 3.559], "face": "(100)", "cells_in_the_ending": 1, "outer_planes_before_relaxing": "C, C at 0.9 Å, C at 1.8 Å, C at 2.7 Å", "note": "The lattice lengths are the unstrained crystal's, and the bare levels the strained film's.", "hse06_gap_eV": 5.3, "r2scan_rvv10_gap_without_spin_orbit_coupling_eV": 4.34, "spin_orbit_coupling_included": false, "bare_ionisation_energy_eV": 6.64, "bare_electron_affinity_eV": 1.34}, "fit": "5 cells of C(100) on 2 of LaOF(001), with [031] along [110], in 32.9 Å² and 138 atoms; the film is strained by +2.0% and +2.0% in the plane and −0.4% along its normal", "values": {"valence_offset_eV": 1.72, "conduction_offset_eV": 0.64, "work_of_separation_J_per_m2": null, "shortest_distance_across_A": 1.5, "interface_dipole_eV": 0.7, "alignment": "staggered (type II), with the lower conduction edge in LaOF and the higher valence edge in C"}, "standard_errors": {}, "definitions": {"valence_offset_eV": "The film's valence edge less the substrate's.", "conduction_offset_eV": "The film's conduction edge less the substrate's.", "work_of_separation_J_per_m2": "The energy to part the interface into two relaxed slabs, with the film still strained.", "shortest_distance_across_A": "The shortest distance between an atom of the substrate and one of the film.", "interface_dipole_eV": "How far joining raises the film's levels against the substrate's, from where a common vacuum level puts them."}, "search": ["LaOF ends, before relaxing and in one cell of its face, in F, La at 1.6 Å, O₂ at 2.9 Å (the cut goes through a plane of F₂, and leaves it partly filled, with F)", "C ends, before relaxing and in one cell of its face, in C, C at 0.9 Å, C at 1.8 Å, C at 2.7 Å", "the far face of C, away from the interface, is capped with hydrogen, which the count of atoms includes"], "other_endings": [], "bonding": "shortest distance across 1.50 Å (C–F, the film's atom first); contacts within 1.17 times their covalent radii and 0.7 Å of both atoms' shortest: C–F 6.1 per nm² at 1.50–1.51 Å, C–La 12.1 per nm² at 2.87–3.23 Å", "structure": {"cell_A": [[4.059, 4.059, 0.0], [-4.059, 4.059, 0.0], [0.0, 0.0, 51.2]], "symbols": "F La O O La F F La O O La F F La O O La F F La O O La F F La O O La F F La O O La F F La O O La F F La O O La F C C C C C C C C C C C C C C C C H H C C C C C C C C C C C C C C C C H H C C C C C C C C C C C C C C C C H H C C C C C C C C C C C C C C C C H H C C C C C C C C C C C C C C C C H H", "substrate_atoms": 48, "positions_from_the_learned_potential_A": [[-4.03, 4.06, 6.66], [-0.0, 2.02, 8.02], [-0.0, 0.0, 9.41], [-2.03, 6.09, 9.17], [-2.03, 4.06, 10.55], [0.0, 0.0, 12.21], [2.03, 2.03, 12.21], [0.0, 2.03, 13.85], [0.0, 0.0, 15.11], [2.03, 2.03, 15.11], [-2.03, 4.06, 16.36], [0.0, 0.0, 18.01], [2.03, 2.03, 18.01], [0.0, 2.03, 19.65], [0.0, 0.0, 20.91], [2.03, 2.03, 20.91], [-2.03, 4.06, 22.16], [0.0, 0.0, 23.8], [2.03, 2.03, 23.8], [-0.0, 2.04, 25.46], [4.05, 4.07, 26.71], [-2.03, 6.08, 26.65], [-2.07, 4.07, 27.95], [0.96, 2.04, 29.2], [0.03, 4.06, 6.66], [-0.0, 6.08, 8.02], [-0.0, 4.06, 9.41], [2.03, 6.09, 9.17], [2.02, 4.06, 10.55], [0.0, 4.06, 12.21], [-2.03, 2.03, 12.21], [-0.0, 6.09, 13.85], [0.0, 4.06, 15.11], [-2.03, 2.03, 15.11], [2.03, 4.06, 16.36], [0.0, 4.06, 18.01], [-2.03, 2.03, 18.01], [-0.0, 6.09, 19.65], [0.0, 4.06, 20.91], [-2.03, 2.03, 20.91], [2.03, 4.06, 22.16], [0.0, 4.06, 23.8], [-2.03, 2.03, 23.8], [-0.0, 6.08, 25.46], [0.01, 4.05, 26.74], [-2.03, 2.04, 26.75], [2.04, 4.06, 27.97], [-0.41, 5.9, 29.1], [-1.59, 2.49, 43.53], [1.2, 6.81, 42.7], [0.79, 5.6, 41.81], [2.01, 5.19, 40.93], [-1.64, 2.35, 40.05], [1.2, 6.82, 39.16], [0.79, 5.6, 38.28], [2.01, 5.19, 37.39], [-1.64, 2.35, 36.51], [1.2, 6.82, 35.62], [0.79, 5.6, 34.73], [2.01, 5.2, 33.86], [-1.63, 2.34, 32.99], [1.18, 6.83, 32.19], [0.82, 5.71, 31.2], [2.19, 5.72, 30.48], [-1.28, 3.45, 43.8], [-1.72, 2.1, 44.54], [0.84, 1.68, 43.53], [-0.43, 1.94, 42.7], [3.23, 4.79, 41.81], [-3.67, 4.38, 40.93], [0.79, 1.54, 40.05], [-0.43, 1.95, 39.16], [3.23, 4.79, 38.28], [-3.67, 4.38, 37.39], [0.79, 1.54, 36.51], [-0.43, 1.95, 35.62], [3.23, 4.79, 34.73], [-3.67, 4.38, 33.87], [0.82, 1.52, 32.96], [-0.34, 1.9, 32.11], [3.24, 4.79, 31.17], [-3.84, 3.91, 30.38], [1.16, 2.64, 43.8], [0.71, 1.28, 44.54], [1.65, 4.12, 43.53], [0.39, 4.38, 42.7], [-0.02, 3.16, 41.81], [1.2, 2.76, 40.93], [1.6, 3.98, 40.05], [0.39, 4.38, 39.16], [-0.02, 3.16, 38.28], [1.2, 2.76, 37.39], [1.6, 3.98, 36.51], [0.39, 4.38, 35.62], [-0.02, 3.16, 34.73], [1.2, 2.76, 33.85], [1.57, 3.99, 32.96], [0.37, 4.41, 32.01], [-0.01, 3.11, 31.15], [1.25, 2.94, 30.33], [1.97, 5.07, 43.8], [1.52, 3.72, 44.54], [0.03, 7.36, 43.53], [2.82, 3.57, 42.7], [-1.64, 6.41, 41.81], [-0.42, 6.01, 40.93], [-0.02, 7.22, 40.05], [2.82, 3.57, 39.16], [-1.64, 6.41, 38.28], [-0.43, 6.01, 37.39], [-0.02, 7.22, 36.51], [2.82, 3.57, 35.62], [-1.64, 6.41, 34.73], [-0.44, 6.01, 33.85], [-0.04, 7.25, 33.0], [2.76, 3.62, 32.11], [2.41, 2.42, 31.16], [-0.27, 6.51, 30.45], [-3.71, 4.26, 43.8], [-0.1, 6.97, 44.54], [-0.78, 4.93, 43.53], [-2.05, 5.19, 42.7], [-2.45, 3.97, 41.81], [-1.24, 3.57, 40.93], [-0.83, 4.79, 40.05], [-2.05, 5.19, 39.16], [-2.45, 3.98, 38.28], [-1.24, 3.57, 37.39], [-0.83, 4.79, 36.51], [-2.05, 5.19, 35.62], [-2.45, 3.98, 34.73], [-1.23, 3.57, 33.84], [-0.83, 4.79, 32.91], [-2.04, 5.18, 32.0], [-2.5, 3.88, 31.16], [-1.4, 3.03, 30.46], [-0.46, 5.88, 43.8], [-0.91, 4.53, 44.54]], "relaxed_positions_A": [[-4.03, 4.06, 6.66], [-0.0, 2.02, 8.02], [-0.0, 0.0, 9.41], [-2.03, 6.09, 9.17], [-2.03, 4.06, 10.55], [0.0, 0.0, 12.21], [2.03, 2.03, 12.21], [0.0, 2.03, 13.85], [0.0, 0.0, 15.11], [2.03, 2.03, 15.11], [-2.03, 4.06, 16.36], [0.0, 0.0, 18.01], [2.03, 2.03, 18.01], [0.0, 2.03, 19.65], [0.0, 0.0, 20.91], [2.03, 2.03, 20.91], [-2.03, 4.06, 22.16], [0.0, 0.0, 23.8], [2.03, 2.03, 23.8], [-0.01, 2.05, 25.45], [4.06, 4.07, 26.69], [-2.02, 6.08, 26.63], [-2.1, 4.09, 27.93], [0.92, 2.03, 29.14], [0.03, 4.06, 6.66], [-0.0, 6.08, 8.02], [-0.0, 4.06, 9.41], [2.03, 6.09, 9.17], [2.02, 4.06, 10.55], [0.0, 4.06, 12.21], [-2.03, 2.03, 12.21], [0.0, 6.09, 13.85], [0.0, 4.06, 15.11], [-2.03, 2.03, 15.11], [2.03, 4.06, 16.36], [0.0, 4.06, 18.01], [-2.03, 2.03, 18.01], [0.0, 6.09, 19.65], [0.0, 4.06, 20.91], [-2.03, 2.03, 20.91], [2.03, 4.06, 22.16], [0.0, 4.06, 23.8], [-2.03, 2.03, 23.8], [0.01, 6.08, 25.45], [0.01, 4.05, 26.73], [-2.03, 2.05, 26.76], [2.05, 4.04, 27.95], [-0.39, 5.85, 29.06], [-1.6, 2.47, 43.52], [1.19, 6.79, 42.69], [0.79, 5.58, 41.79], [2.0, 5.18, 40.92], [-1.65, 2.33, 40.03], [1.19, 6.8, 39.15], [0.79, 5.58, 38.27], [2.0, 5.18, 37.38], [-1.65, 2.33, 36.49], [1.19, 6.8, 35.61], [0.79, 5.58, 34.72], [2.0, 5.18, 33.85], [-1.63, 2.32, 32.98], [1.17, 6.81, 32.17], [0.8, 5.69, 31.19], [2.18, 5.71, 30.5], [-1.28, 3.43, 43.78], [-1.73, 2.08, 44.53], [0.83, 1.66, 43.52], [-0.43, 1.92, 42.69], [3.22, 4.77, 41.79], [-3.68, 4.36, 40.92], [0.79, 1.52, 40.03], [-0.43, 1.93, 39.15], [3.22, 4.77, 38.27], [-3.68, 4.36, 37.38], [0.79, 1.52, 36.49], [-0.43, 1.93, 35.61], [3.22, 4.77, 34.72], [-3.68, 4.37, 33.85], [0.83, 1.5, 32.94], [-0.33, 1.88, 32.09], [3.24, 4.76, 31.14], [-3.85, 3.89, 30.31], [1.15, 2.62, 43.78], [0.7, 1.26, 44.53], [1.65, 4.1, 43.52], [0.38, 4.36, 42.69], [-0.03, 3.14, 41.79], [1.19, 2.74, 40.92], [1.6, 3.96, 40.03], [0.38, 4.36, 39.15], [-0.03, 3.15, 38.27], [1.19, 2.74, 37.38], [1.6, 3.96, 36.49], [0.38, 4.36, 35.61], [-0.03, 3.15, 34.72], [1.19, 2.74, 33.83], [1.57, 3.97, 32.94], [0.36, 4.39, 31.99], [0.0, 3.09, 31.12], [1.26, 2.96, 30.29], [1.96, 5.05, 43.78], [1.52, 3.7, 44.53], [0.02, 7.34, 43.52], [2.81, 3.55, 42.69], [-1.65, 6.39, 41.79], [-0.43, 5.99, 40.92], [-0.03, 7.2, 40.03], [2.81, 3.55, 39.15], [-1.65, 6.39, 38.27], [-0.43, 5.99, 37.38], [-0.03, 7.2, 36.49], [2.81, 3.55, 35.61], [-1.65, 6.39, 34.72], [-0.45, 5.99, 33.83], [-0.05, 7.23, 32.98], [2.75, 3.6, 32.07], [2.4, 2.39, 31.12], [-0.28, 6.48, 30.42], [-3.72, 4.24, 43.78], [-0.11, 6.95, 44.53], [-0.79, 4.91, 43.52], [-2.06, 5.17, 42.69], [-2.46, 3.95, 41.79], [-1.24, 3.55, 40.92], [-0.84, 4.77, 40.03], [-2.06, 5.18, 39.15], [-2.46, 3.96, 38.27], [-1.24, 3.55, 37.38], [-0.84, 4.77, 36.49], [-2.06, 5.18, 35.61], [-2.46, 3.96, 34.72], [-1.23, 3.55, 33.83], [-0.85, 4.77, 32.9], [-2.04, 5.16, 31.97], [-2.51, 3.86, 31.13], [-1.4, 2.98, 30.48], [-0.47, 5.86, 43.78], [-0.92, 4.51, 44.53]], "largest_force_eV_per_A": 0.228}, "spins_of_the_dangling_bonds": ["from a start with 2 µB on any atom with only two neighbours, and in our DFT code's spheres, the 5 atoms with dangling bonds on C's joining face keep 0.12 to 0.66 µB, of both signs, when it's bare, and next to none in the joined cell, which started with parallel spins", "spin on the dangling bonds of its joining face lowers C's bare slab by 0.16 J/m², once it's relaxed again", "starting the dangling bonds with spin lowers the joined cell by next to nothing"], "notes_on_the_results": {"warnings": ["LaOF's bare levels, and so the dipole, are those of its partly filled plane, and may be far from a real surface's. So may the line-up, where the crystals hardly bond.", "Alone, the slab of C has states deep in its gap, as a face that isn't fully reconstructed does. Its bare levels, the dipole and the work may therefore be far from a real surface's, and so may the line-up where the crystals hardly bond.", "The joined cell has rearranged, moving an atom of F in LaOF by 2.5 Å, and another search could end elsewhere.", "The dangling bonds' spins were started only in the collinear ways that the method names, on structures that were found without them. r²SCAN often favours magnetism too much, and the real face may have none.", "The bare face of C has an atom with only two neighbours. Such an atom's two spins can lie parallel or paired at nearly the same energy, with quite different levels."], "why_null": "Values of work_of_separation_J_per_m2 that aren't known to be sound are left out."}, "run_times": ["structure search with the learned potential PET-MAD and D3 (138 atoms): 488 s on 16 vCPUs (AMD EPYC).", "r²SCAN+rVV10 potentials and edges of a bulk crystal in our DFT code, 2 runs (2 to 6 atoms): 4 to 7 s each on 16 vCPUs (AMD EPYC).", "HSE06 band edges of a bulk crystal in our DFT code, 2 runs (2 to 6 atoms): 4 to 8 s each on 16 vCPUs (AMD EPYC).", "r²SCAN+rVV10 relaxation of a slab in our DFT code, 4 runs (48 to 138 atoms): 68 to 2,119 s each on 16 vCPUs (AMD EPYC, Intel Xeon).", "r²SCAN+rVV10 single point of a slab in our DFT code, 3 runs (48 to 138 atoms): 17 to 164 s each on 16 vCPUs (AMD EPYC, Intel Xeon).", "r²SCAN+rVV10 single point of a slab, from further starts of its spins, in our DFT code, 6 runs (90 to 138 atoms): 56 to 193 s each on 16 vCPUs (AMD EPYC, Intel Xeon).", "r²SCAN+rVV10 relaxation of a slab, from further starts of its spins, in our DFT code, 5 runs (90 atoms): 418 to 3,652 s each on 16 vCPUs (AMD EPYC, Intel Xeon).", "HSE06 band edges of LaOF, at listed points and over the zone, in our DFT code (6 atoms): 26 s on 16 vCPUs (AMD EPYC).", "HSE06 band edges of C, at listed points and over the zone, in our DFT code (2 atoms): 6 s on 16 vCPUs (AMD EPYC)."]}